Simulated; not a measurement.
{"formula": "LaPt2GaAl", "space_group": "P4/nmm", "property": "orbital make-up of the electronic states", "method": {"name": "r²SCAN, with Löwdin's projections of the states", "program": "our DFT code", "known_error": "In our tests on 61 crystals, our DFT code and VASP agreed within 0.05 eV on a centre and 1 point on a share nine times in ten, but another choice of orbitals often changes a share by 10 to 60% of itself, and typically moves a centre by 0.1 eV, or by 0.3 for an early metal's d and 0.7 for a metal's p."}, "notes": ["Our DFT code projects the states on free atoms' orbitals, made orthogonal by Löwdin's method, and our own script averages over energy, so counts and shares are approximate.", "A shell's centre is the mean energy of the middle 80% of its filled states, over all its element's atoms, and its marks are the means around their 10% and 90% points. Its count includes its share of the bonds, so a formally empty shell has one too.", "Energies are from the Fermi level, and states are counted down to −12 eV, or −17 for La 5d, Ga 4s, Ga 4p and Al 3p. A shell may have gaps between its marks, so its centre is a mean and needn't be a level. Weight in a distant band can pull a mark far out, and the centre too.", "Densities of states are of both spins, and are converged to about 5%, except beside narrow peaks and in dips. Those at the Fermi level are averaged over about 0.1 eV, so beside a steep edge they take in its tail.", "The rest of the states lies in shells that aren't named, such as most elements' outer s, or in no orbital, as between the atoms. Most metals' empty p shells aren't projected on, so their neighbours' counts and shares take in part of that weight.", "The d shell of La is wide enough to take in part of the neighbours' states, so its weight in the filled states and at the Fermi level can be too high.", "The f shell of La is empty in the free atom, so its count is mixed in from other states, and its weight in the filled states and at the Fermi level depends much on the projection.", "These states are calculated without spin–orbit coupling, which would split Pt 5d."], "structure": {"origin_choice": 2, "cell": {"a": 4.288, "c": 10.583}, "sites": [["La", "2c", 0.25, 0.25, 0.2492], ["Pt", "2a", 0.75, 0.25, 0], ["Pt", "2c", 0.25, 0.25, 0.6302], ["Ga", "2c", 0.25, 0.25, 0.8706], ["Al", "2b", 0.75, 0.25, 0.5]], "relaxed_in": "r²SCAN", "starting_structure": "a guess, made by putting other elements into another crystal's structure, and relaxing or resizing it with learned potentials"}, "values": {"filled_shells": {"La 5d": {"electrons_per_atom": 2.1, "centre_eV": -2.71, "lower_mark_eV": -6.8, "upper_mark_eV": -0.2}, "La 4f": {"electrons_per_atom": 0.2, "centre_eV": -2.06, "lower_mark_eV": -4.9, "upper_mark_eV": -0.1}, "Pt 5d": {"electrons_per_atom": 9.0, "centre_eV": -3.72, "lower_mark_eV": -5.2, "upper_mark_eV": -2.2}, "Ga 4s": {"electrons_per_atom": 1.2, "centre_eV": -6.96, "lower_mark_eV": -8.8, "upper_mark_eV": -1.6}, "Ga 4p": {"electrons_per_atom": 2.2, "centre_eV": -3.29, "lower_mark_eV": -6.0, "upper_mark_eV": -0.5}, "Al 3p": {"electrons_per_atom": 2.1, "centre_eV": -3.33, "lower_mark_eV": -7.0, "upper_mark_eV": -0.2}}, "states_at_the_fermi_level_per_eV_per_atom": 0.85, "mean_states_per_eV_per_atom_in_ranges_from_the_fermi_level": {"−1.5 to 0 eV": 0.47, "−0.3 to 0 eV": 0.75, "0 to 0.3 eV": 0.65, "0 to 1.5 eV": 0.49}, "shares_at_the_fermi_level_percent": {"Pt 5d": 26, "La 5d": 25, "Al 3p": 21, "Ga 4p": 14, "La 4f": 3, "Ga 4s": 2, "the rest": 9}, "states_at_the_fermi_level_per_eV_per_atom_of_its_element": {"La 5d": 1.07, "La 4f": 0.13, "Pt 5d": 0.55, "Ga 4s": 0.072, "Ga 4p": 0.58, "Al 3p": 0.89}}, "ground_state": {"method": "r²SCAN", "program": "our DFT code", "energy_above_hull_meV_per_atom": 6, "magnetic_order": "none"}, "notes_on_the_results": {"notes": ["Within 1.5 eV of the Fermi level the density of states, per eV and atom and averaged over about 0.1 eV, is highest (0.85) at the Fermi level. It stays above half of that from −0.53 to +0.93 eV. Within 1.5 eV of the Fermi level it is lowest (0.21) at −1.45 eV."]}, "run_times": {"this_property": ["Our DFT code, r²SCAN single point with density of states (10 atoms, 256 k-points, 1,575-point k-mesh for the density of states): 16 s on 16 vCPUs (AMD EPYC)."]}}